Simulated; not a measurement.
{"title": "Ordered monolayers of R–SH (R = butyl) on bare Pt(111)", "method": "Plane-wave PAW DFT in VASP 6.6.1, at 0 K with no vibrations. rev-vdW-DF2 relaxed the structures, and r²SCAN+rVV10, optB88-vdW and BEEF-vdW are single points on those. The three vdW-DFs use VASP's recommended PAW datasets at 500 eV, and r²SCAN+rVV10 harder ones at 600 eV. The single points have real-space projectors, a dipole correction and on a metal a finer mesh of k-points than the relaxations. Smearing is Gaussian, of 0.15 eV on a metal and otherwise 0.03, and energies are extrapolated to none. At each density, rigid molecules with extended chains were packed from random starts, the learned potential PET-MAD-S with D3 relaxed and varied the best of those, and DFT relaxed the lowest few. The free molecule is the lowest of up to four conformers, with its chain extended.", "known_errors": "This kind of calculation missed our marks against measured monolayers, each of which was compared at its measured density, or else at the one with the lowest energy per molecule. For 33 layers the change of work function was off by 0.5 to 0.6 eV (69 to 87%, by the functional), mostly too negative, which is about as poor as guessing one value. Only 8 of those were measured from a clean face, and there rev-vdW-DF2 was off by 0.4 eV (56%). The tilts of 22 were off by 23° (109%), mostly too large. The thicknesses of 13 were off by 18%, and the densities of 18 by 19%, both mostly too small. The energies are unchecked. A second, harder search of 55 random layers found a packing over 0.1 eV lower for 3 of them, by up to 0.3 eV (16%). It moved their changes of work function, which depend strongly on the packing, by about 0.14 eV (12%) on average, and by up to 1.6 eV. Finer k-points moved 16 layers' energies by at most 0.02 eV (0.3% on average). The layer is a perfect crystal with at most three molecules in its cell, on a flat face. So small a cell can space the heads unevenly, which overstates a layer's crowding. A real layer has disordered chains, domains and pinholes, and may rebuild the face, as thiolates do on Cu, Ag and Au by binding adatoms. The search started from the stated form of the head, with acidic protons free to move, so another form may be lower. No barrier to forming the layer, or to its falling apart, was calculated. The energies leave out the entropy that a gas loses on binding, and any solvent, so they don't by themselves say which density forms. ", "face": {"name": "bare Pt(111)", "made": "The slab was cut from the bulk crystal, with 4 atomic layers. The lowest 2 are held at the bulk's places. It keeps the lattice constants of r²SCAN+rVV10, and was relaxed again in each layer's own cell."}, "molecule": {"formula": "C₄H₁₀S", "smiles": "SCCCC", "R": "butyl"}, "equation": "R–SH → RS* + ½ H₂", "notation": "* marks what is on the face, and a negative energy is downhill from the clean face and the gas. A tilt is from the face's normal, and the thickness runs from the clean face's highest atom to each molecule's highest, both other than H, and is averaged over the cell's molecules. The change of work function is that of the vacuum level over the face, against that under the slab.", "layers": [{"molecules_per_nm²": 5.0, "area_per_molecule_Å²": 20.0, "molecules_in_the_cell": 1, "k_points": "10×10", "energy_of_the_equation_per_molecule_eV": {"rev-vdW-DF2": -1.73, "r²SCAN+rVV10": -1.88, "optB88-vdW": -1.78, "BEEF-vdW": -1.21}, "energy_per_area_in_rev-vdW-DF2_eV_per_nm²": -8.7, "change_of_work_function_eV": {"rev-vdW-DF2": -2.34, "r²SCAN+rVV10": -2.32, "optB88-vdW": -2.33, "BEEF-vdW": -2.15}, "work_function_of_the_clean_slab_eV": {"rev-vdW-DF2": 5.99, "r²SCAN+rVV10": 5.84, "optB88-vdW": 6.01, "BEEF-vdW": 5.92}, "tilt_of_each_tail_degrees": [33], "thickness_Å": 6.4, "gauche_bonds_within_the_cell's_tails": 0, "each_molecule's_bonds_to_the_face_Å": ["S–Pt 2.32, S–Pt 2.32"], "packings_relaxed_with_the_potential": 51, "DFT's_other_packings_above_it_eV_per_molecule": [0.01, 0.02]}, {"molecules_per_nm²": 4.28, "area_per_molecule_Å²": 23.4, "molecules_in_the_cell": 2, "k_points": "4×9", "energy_of_the_equation_per_molecule_eV": {"rev-vdW-DF2": -1.79, "r²SCAN+rVV10": -1.94, "optB88-vdW": -1.82, "BEEF-vdW": -1.25}, "energy_per_area_in_rev-vdW-DF2_eV_per_nm²": -7.7, "change_of_work_function_eV": {"rev-vdW-DF2": -2.24, "r²SCAN+rVV10": -2.22, "optB88-vdW": -2.2, "BEEF-vdW": -2.07}, "work_function_of_the_clean_slab_eV": {"rev-vdW-DF2": 5.99, "r²SCAN+rVV10": 5.84, "optB88-vdW": 5.99, "BEEF-vdW": 5.92}, "tilt_of_each_tail_degrees": [39, 44], "thickness_Å": 5.8, "gauche_bonds_within_the_cell's_tails": 0, "each_molecule's_bonds_to_the_face_Å": ["S–Pt 2.31, S–Pt 2.32", "S–Pt 2.31, S–Pt 2.32"], "packings_relaxed_with_the_potential": 75, "DFT's_other_packings_above_it_eV_per_molecule": [0.04, 0.16]}, {"molecules_per_nm²": 3.75, "area_per_molecule_Å²": 26.7, "molecules_in_the_cell": 1, "k_points": "9×9", "energy_of_the_equation_per_molecule_eV": {"rev-vdW-DF2": -1.86, "r²SCAN+rVV10": -2.03, "optB88-vdW": -1.88, "BEEF-vdW": -1.31}, "energy_per_area_in_rev-vdW-DF2_eV_per_nm²": -7.0, "change_of_work_function_eV": {"rev-vdW-DF2": -2.08, "r²SCAN+rVV10": -2.06, "optB88-vdW": -2.06, "BEEF-vdW": -1.92}, "work_function_of_the_clean_slab_eV": {"rev-vdW-DF2": 5.97, "r²SCAN+rVV10": 5.82, "optB88-vdW": 5.98, "BEEF-vdW": 5.91}, "tilt_of_each_tail_degrees": [52], "thickness_Å": 5.3, "gauche_bonds_within_the_cell's_tails": 0, "each_molecule's_bonds_to_the_face_Å": ["S–Pt 2.31, S–Pt 2.32, S–Pt 2.90"], "packings_relaxed_with_the_potential": 58, "DFT's_other_packings_above_it_eV_per_molecule": [0.04, 0.18]}], "between_the_densities": {"molecules_per_nm²_with_the_lowest_energy_per_molecule": {"rev-vdW-DF2": 3.75, "r²SCAN+rVV10": 3.75, "optB88-vdW": 3.75, "BEEF-vdW": 3.75}, "one_density_is_within_0.05_eV_of_the_lowest_in_every_method": true, "energy_of_each_added_molecule_eV": {"from 3.75 to 4.28 per nm²": {"rev-vdW-DF2": -1.3, "r²SCAN+rVV10": -1.3, "optB88-vdW": -1.4, "BEEF-vdW": -0.8}, "from 4.28 to 5.00 per nm²": {"rev-vdW-DF2": -1.4, "r²SCAN+rVV10": -1.5, "optB88-vdW": -1.5, "BEEF-vdW": -0.9}}, "note": "An added molecule's energy is a small difference between two layers, which magnifies their errors several times."}, "structure_of_one_layer": {"molecules_per_nm²": 5.0, "cell_Å": [[-4.163, 2.404, 0.0], [0.0, -4.807, 0.0], [0.0, 0.0, 30.0]], "atoms_Å": ["Pt -1.39 -0.80 1.00 held", "Pt 0.00 -1.60 3.27 held", "Pt -2.82 0.04 5.58", "Pt -1.39 -0.61 7.75", "Pt -2.78 1.60 1.00 held", "Pt -1.39 0.80 3.27 held", "Pt -4.12 2.44 5.57", "Pt -2.82 -2.97 7.98", "Pt 0.00 -3.21 1.00 held", "Pt -2.78 -1.60 3.27 held", "Pt -1.39 -2.38 5.54", "Pt -4.13 -0.57 7.98", "S -5.55 -0.84 9.79", "C -5.49 0.66 10.88", "C -5.56 0.22 12.34", "C -4.37 -0.61 12.81", "C -4.47 -0.99 14.29", "H -6.33 1.31 10.60", "H -4.55 1.19 10.66", "H -5.64 1.13 12.97", "H -6.50 -0.34 12.52", "H -4.30 -1.53 12.19", "H -3.44 -0.05 12.62", "H -4.46 -0.09 14.93", "H -3.63 -1.63 14.60", "H -5.41 -1.54 14.50"]}, "run_times": ["rev-vdW-DF2 relaxation of a molecule in VASP, with the learned potential PET-MAD-S choosing the steps, 2 runs (15 atoms): 190 to 277 s each on 32 vCPUs (AMD EPYC).", "single points of a molecule in VASP, in rev-vdW-DF2, optB88-vdW, BEEF-vdW (15 atoms): 207 s on 32 vCPUs (Intel Xeon).", "single points of a molecule in VASP, in r²SCAN+rVV10 (15 atoms): 176 s on 32 vCPUs (Intel Xeon).", "rev-vdW-DF2 relaxation of a molecule in VASP, with the learned potential PET-MAD-S choosing the steps (2 atoms): 160 s on 8 vCPUs (AMD EPYC).", "single points of a molecule in VASP, in rev-vdW-DF2, optB88-vdW, BEEF-vdW (2 atoms): 206 s on 8 vCPUs (AMD EPYC).", "single points of a molecule in VASP, in r²SCAN+rVV10 (2 atoms): 183 s on 8 vCPUs (AMD EPYC).", "search over packings with the learned potential PET-MAD-S and D3, 2 runs (26 to 30 atoms): 136 to 160 s each on 16 vCPUs (AMD EPYC).", "rev-vdW-DF2 relaxation in VASP, with the learned potential PET-MAD-S choosing the steps, 13 runs (12 to 30 atoms): 627 to 1,608 s each on 16 vCPUs (AMD EPYC, Intel Xeon).", "single points in VASP, in rev-vdW-DF2, optB88-vdW, BEEF-vdW, 7 runs (12 to 30 atoms): 1,152 to 3,346 s each on 16 vCPUs (AMD EPYC, Intel Xeon).", "single points in VASP, in r²SCAN+rVV10, 6 runs (12 to 56 atoms): 1,661 to 2,933 s each on 32 vCPUs (AMD EPYC, Intel Xeon).", "single points in VASP, in rev-vdW-DF2, with spin, 2 runs (26 to 30 atoms): 667 to 1,107 s each on 16 vCPUs (AMD EPYC, Intel Xeon).", "search over packings with the learned potential PET-MAD-S and D3 (56 atoms): 254 s on 32 vCPUs (AMD EPYC).", "rev-vdW-DF2 relaxation in VASP, with the learned potential PET-MAD-S choosing the steps, 3 runs (56 atoms): 1,259 to 1,529 s each on 32 vCPUs (AMD EPYC, Intel Xeon).", "single points in VASP, in rev-vdW-DF2, optB88-vdW, BEEF-vdW (56 atoms): 2,618 s on 32 vCPUs (AMD EPYC).", "single points in VASP, in rev-vdW-DF2, with spin (56 atoms): 1,183 s on 32 vCPUs (Intel Xeon)."]}